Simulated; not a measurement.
{"formula": "AlPo", "space_group": "P6_3/mmc", "property": "band gap", "method": {"name": "HSE06, without phonons or spin–orbit coupling, but for the values that name the coupling", "program": "dft", "known_error": "We have no test against measurement on compounds of Po or At, and in our tests on 56 of Tl, Pb or Bi, HSE06 without spin–orbit coupling missed the measured gap by 0.5 eV on average, and was usually too wide."}, "notes": ["The change that spin–orbit coupling makes to the gap is from HSE06 made self-consistent with it.", "In our tests on 16 gaps under 4 eV, HSE06 with the coupling was 0.2 eV narrower than measured on average, and it can be 1 eV narrower in an ionic crystal.", "The remaining notes are on the crystal's structure and ground state.", "Nearly all the compounds of Po from which the hull is built are copies of like elements' compounds, so a missing competing phase is likelier than usual.", "The ground state's two gaps alone don't show whether spin–orbit coupling has inverted the bands."], "caution": "Some of these results are doubtful; see the notes after them.", "structure": {"cell": {"a": 4.203, "c": 17.638}, "sites": [["Al", "4f", "1/3", "2/3", 0.1775], ["Po", "4f", "1/3", "2/3", 0.6014]], "relaxed_in": "r²SCAN+rVV10", "starting_structure": "a guess, made by putting other elements into another crystal's structure, with its cell estimated from like compounds, by learned potentials and a fit to DFT's volumes"}, "values": {"band_gap_eV": 1.13, "gap_type": "direct", "valence_top_at": "Γ", "conduction_bottom_at": "Γ", "least_direct_gap_eV": 1.13, "band_gap_with_spin_orbit_eV": 0.73, "gap_type_with_spin_orbit": "indirect, but nearly direct", "least_direct_gap_with_spin_orbit_eV": 0.74}, "ground_state": {"method": "r²SCAN+rVV10", "program": "dft", "energy_above_hull_meV_per_atom": 12, "band_gap_eV": 0.91, "band_gap_with_spin_orbit_eV": 0.51, "magnetic_order": "none"}, "notes_on_the_results": {"notes": ["In so narrow a gap the coupling may have inverted the bands, which this calculation doesn't check.", "The remaining notes are on the crystal's structure and ground state.", "Another structure of this formula, one built by analogy with a form of GaTe, in space group C2/m, lies 7 meV per atom below the crystal."]}, "run_times": {"this_property": ["HSE06 single point with band energies, 2 runs (8 atoms): 21 s (50 k-points, bands at 5 k-points) and 48 s (98 k-points, bands at 4 k-points) on 16 vCPUs (Intel Xeon).", "HSE06+SOC single point with band energies (8 atoms, 50 k-points, bands at 1 k-point): 3.2 min on 32 vCPUs (Intel Xeon).", "Together these used 2.0 vCPU-hours."]}}